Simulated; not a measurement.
{"property": "cleavage with guests", "host": "MoSi2", "host_structure": "C11b", "plane": "(0 0 1)", "guest": "B on Si sites", "coverage": "2.44 per nm², which is 1 in 4 of the plane's own cells", "series": ["The cleavage of C11b MoSi2 on (0 0 1), with guests on Si sites, 1 in 4 cells", "The cleavage of C11b MoSi2 on (0 0 1), with B on Si sites"], "definition": "The guests lie in an ordered sheet at the cut. The work of separation is the energy to part the crystal at a cut, per unit area, and so is the sum of the two new faces' energies. The rigid one moves the two sides apart with no atom relaxed, and the traction is its slope with the opening. The relaxed work's change for each guest is the guest's energy on the new face less that in the crystal, which is the segregation energy in Rice and Wang's theory of embrittlement. A negative one weakens the crystal. The number of guests is fixed, as in a fast fracture, and every cell is neutral. The relaxed work takes them from their lowest form in the crystal to their lowest on a face, and the rigid one parts the crystal as it has relaxed around them. The rigid values are those of one cut. The cut one layer further along, or one that leaves the guests on the other half, can be weaker. Other defects of the same atoms in the crystal, such as an interstitial guest beside a vacancy, weren't searched, and may be lower. The z axis is the plane's normal, so a slab's upper face is (0 0 1).", "method": "r²SCAN in VASP 6.6.1 (a patched build), on 36 sites that are 11.7 Å thick, in a cell of 6.40 × 6.40 Å, with about 12.5 Å of vacuum once they're apart. The learned potential PET-MAD ranked the plane's cuts, of which r²SCAN's lowest was taken, and searched the clean faces for a reconstruction in this cell. It then relaxed the guest from the faces' outermost Si sites, and from each sort of Si site in the crystal, in 22 relaxations. r²SCAN relaxed the lowest forms, and every value and structure here is DFT's. In the crystal the plane's lattice and the cell's lean were held, and its height relaxed on the coarser mesh, so the traction at no opening isn't quite zero. The guest was given no moment of its own in its relaxations. In the guest's relaxations, the host's own atoms were given moments only on a face whose clean form has some. Proposed forms in which a layer peels off were left out, since in a metastable crystal they begin another phase. So were clean faces on which the search's heat or hard shakes had put an atom on another element's site, or sunk one metal below another, which takes diffusion. The slab's middle, with 12 of its atoms, was held as in the crystal. The rest was relaxed on 16 k-points, and the energy is on 49 k-points, with Methfessel–Paxton smearing of 0.2 eV and, where its faces differ, a dipole correction. A relaxation had that only if the slab has a gap and its two vacuum levels differ by over 1 eV. The closed cell has the same points in the plane, and its cut was opened by lengthening its third vector, with fewer points along that as it opens, which can move the curve's tail by up to 3% of the work. All values are from plane waves to 600 eV and the PAW datasets Mo_sv_GW, Si and B_GW. Stresses were corrected for the basis's Pulay stress. Moments, parallel on each face, were tried on any d elements among the atoms that lose bonds. A magnetic state is given if it's over 4 meV lower, so where moments are just setting in, a traction can be too high by a few per cent of the peak. PBEsol, RPBE and r²SCAN+rVV10 repeated the key energies, and the traction at r²SCAN's peak, as single points on its structures, strained to their own lattices, but for r²SCAN+rVV10, which is on r²SCAN's. The other functionals had the starting moments of r²SCAN's magnetic states, and tried no others. Bader's charges are from critic2. Neighbours are listed out to 3.14 Å, or to 1.22 times the nearest one's distance if that is more, and gaps are those on the k-mesh. There is no spin–orbit coupling, zero-point motion or temperature.", "known_errors": "Values of this sort haven't been checked against measurements. In a few tests, a finer k-mesh, a thicker slab or single points in a second code, our DFT code, moved a guest's change in the relaxed work by about 0.01 eV, or under 1% of its cell's work. A harder search of 9 random cases moved none by over 0.01 eV. Those forms are included, but a face, or a guest on a site, may have a lower one too. The changes in the rigid work and the traction depend far more on the guest's form, and on how it lies to the cut: with N in AlN, two equally low forms give the first as 0.0 and −1.0 eV. ", "doubts": ["Some of these results are doubtful; see the notes after them."], "change_in_the_relaxed_work_eV_per_guest": {"r2SCAN": -1.17, "PBEsol": -1.02, "RPBE": -1.07, "r2SCAN+rVV10": -1.17}, "agreement_on_that_change": "The methods agree on the sign. They span 0.15 eV, or 14% of their mean size.", "change_in_the_relaxed_work_percent": {"r2SCAN": -9.3, "PBEsol": -7.6, "RPBE": -9.4, "r2SCAN+rVV10": -8.4}, "change_in_the_rigid_work_eV_per_guest": {"r2SCAN": 0.0, "PBEsol": 0.14, "RPBE": 0.08, "r2SCAN+rVV10": -0.01}, "change_in_the_peak_traction_percent": {"r2SCAN": 0.5, "PBEsol": 1.3, "RPBE": 0.9, "r2SCAN+rVV10": 0.4}, "agreement_on_the_traction's_change": "Every method is within 1.5 percentage points of zero.", "relaxed_work_of_separation_J_per_m2": {"with_guests": {"r2SCAN": 4.47, "PBEsol": 4.87, "RPBE": 3.94, "r2SCAN+rVV10": 5.02}, "clean": {"r2SCAN": 4.93, "PBEsol": 5.27, "RPBE": 4.35, "r2SCAN+rVV10": 5.48}}, "peak_traction_GPa": {"with_guests": {"r2SCAN": 35.5, "PBEsol": 36.3, "RPBE": 32.5, "r2SCAN+rVV10": 36.5}, "clean": {"r2SCAN": 35.4, "PBEsol": 35.8, "RPBE": 32.2, "r2SCAN+rVV10": 36.3}}, "cut": {"bonds_broken_in_the_cell": "8 Mo–Si of 2.62 Å, 16 Si–Si of 2.63 Å", "outermost_atoms": "4 Si on both faces", "gap_between_its_atomic_planes_ang": 1.33}, "perfect_crystal_r2SCAN": {"space_group": "I4/mmm (139)", "conventional_cell_to_which_the_indices_refer": {"a_ang": 3.202, "c_ang": 7.817}, "atoms": [{"element": "Si", "neighbours_ang": "1 Si at 2.575, 4 Mo at 2.605, 1 Mo at 2.621, 4 Si at 2.628", "bader_charge_e": -0.05}, {"element": "Mo", "neighbours_ang": "8 Si at 2.605, 2 Si at 2.621", "bader_charge_e": 0.09}]}, "guest_in_the_crystal_r2SCAN": {"distance_from_the_cut's_middle_ang": 0.77, "neighbours_ang": "1 Si at 2.394, 4 Mo at 2.526, 4 Si at 2.606, 1 Mo at 2.730", "bader_charge_e": -0.54, "expansion_along_the_normal_ang": -0.03, "starts_on_the_coarser_mesh": [{"start": "one of the search's", "ended": "as the one given"}], "structure": {"cell_ang": [[6.404, 0.0, 0.0], [0.0, 6.404, 0.0], [-1.601, -1.601, 11.694]], "atoms_ang": ["Si -0.051 -0.051 0.630", "Mo 1.601 -1.601 1.947", "Si 0.007 0.007 3.224", "Si 1.601 -1.601 4.563", "Mo 3.202 -3.202 5.850", "Si 1.607 -1.606 7.146", "Si 3.202 -3.202 8.523", "Mo 4.791 -4.791 9.763", "Si -0.050 3.252 0.630", "Mo 1.601 1.601 1.943", "Si 0.007 3.195 3.223", "Si 1.601 1.601 4.561", "Mo 3.202 0.000 5.855", "Si 1.607 1.607 7.146", "Si 3.202 0.000 8.474", "Mo 4.791 -1.613 9.763", "Si 3.202 0.001 11.040", "Si 3.252 -0.050 0.630", "Mo 4.803 -1.601 1.953", "Si 3.195 0.007 3.223", "Si 4.803 -1.602 4.555", "Mo 6.404 -3.202 5.855", "Si 4.798 -1.606 7.145", "Si 6.404 -3.202 8.474", "Mo 8.017 -4.791 9.762", "Si 6.405 -3.202 11.040", "Si 3.251 3.251 0.630", "Mo 4.803 1.601 1.947", "Si 3.195 3.195 3.225", "Si 4.803 1.601 4.563", "Mo 6.404 0.000 5.856", "Si 4.798 1.607 7.146", "Si 6.404 0.000 8.476", "Mo 8.017 -1.613 9.763", "Si 6.404 0.000 11.048", "B 3.204 -3.201 10.917"]}}, "guest_on_a_face_r2SCAN": {"face": "upper", "height_over_the_host's_outermost_atom_ang": -0.69, "neighbours_ang": "1 Si at 2.002, 4 Mo at 2.285", "bader_charge_e": -0.9, "work_function_eV": {"upper_face": 4.73, "lower_face": 4.6}, "starts_on_the_coarser_mesh": [{"start": "one of the search's", "ended": "as the one given"}], "structure": {"cell_ang": [[6.404, 0.0, 0.0], [0.0, 6.404, 0.0], [0.0, 0.0, 22.9]], "atoms_ang": ["Si 0.001 0.000 6.351", "Mo 1.602 -1.601 7.576", "Si 0.001 0.000 8.843", "Si 1.602 -1.601 10.159", "Mo 3.203 -3.203 11.446", "Si 1.602 -1.601 12.734", "Si 3.203 -3.203 13.927", "Mo 4.764 -4.763 15.340", "Si 0.001 3.202 6.360", "Mo 1.602 1.600 7.576", "Si 0.001 3.202 8.846", "Si 1.602 1.601 10.159", "Mo 3.203 0.000 11.446", "Si 1.602 1.601 12.734", "Si 3.203 0.000 14.053", "Mo 4.764 -1.642 15.340", "Si 3.203 0.000 16.559", "Si 3.203 0.000 6.360", "Mo 4.804 -1.601 7.576", "Si 3.203 0.000 8.846", "Si 4.804 -1.601 10.159", "Mo 6.405 -3.203 11.446", "Si 4.804 -1.601 12.734", "Si 6.405 -3.203 14.053", "Mo 8.046 -4.763 15.340", "Si 6.405 -3.203 16.559", "Si 3.203 3.202 6.350", "Mo 4.804 1.600 7.576", "Si 3.203 3.202 8.837", "Si 4.804 1.601 10.159", "Mo 6.405 0.000 11.446", "Si 4.804 1.601 12.734", "Si 6.405 0.000 14.080", "Mo 8.046 -1.642 15.340", "Si 6.405 0.000 16.615", "B 3.203 -3.203 15.929"]}}, "clean_slab_r2SCAN": {"work_function_eV": 4.6, "largest_move_from_the_crystal's_sites_ang": 0.11}, "rigid_opening_with_guests_r2SCAN": {"columns": ["opening_ang", "energy_J_per_m2", "traction_GPa", "largest_moment_muB"], "rows": ["0 | 0.0 | -0.15 | –", "0.25 | 0.405 | 27.7 | –", "0.45 | 1.044 | 34.7 | –", "0.57 | 1.466 | 35.5 | –", "0.65 | 1.749 | 35.2 | –", "0.9 | 2.588 | 31.2 | –", "1.4 | 3.828 | 18.7 | –", "2.2 | 4.688 | 5.33 | –", "apart | 5.04 | – | 0.15"]}, "rigid_opening_clean_r2SCAN": {"columns": ["opening_ang", "energy_J_per_m2", "traction_GPa"], "rows": ["0 | 0.0 | 0.0", "0.25 | 0.401 | 27.4", "0.45 | 1.034 | 34.5", "0.58 | 1.489 | 35.4", "0.65 | 1.736 | 35.1", "0.9 | 2.577 | 31.8", "1.4 | 3.857 | 18.7", "2.2 | 4.687 | 5.09", "apart | 5.039 | –"]}, "notes_on_the_results": {"doubts": ["From either of two starts, a single point for PBEsol's value kept under half the moments of the state that it repeats, so it may be another magnetic state's.", "From either of two starts, a single point for RPBE's value kept under half the moments of the state that it repeats, so it may be another magnetic state's."]}, "run_times": ["r²SCAN relaxation of the crystal, in VASP (3 atoms): 440 s on 16 vCPUs (AMD EPYC).", "a search of cuts and their faces on the learned potential PET-MAD (9 atoms): 59 s on 16 vCPUs (Intel Xeon).", "r²SCAN relaxation of a slab, in VASP (9 atoms): 159 s on 16 vCPUs (Intel Xeon).", "r²SCAN trial of moments, in VASP (9 atoms): 284 s on 16 vCPUs (AMD EPYC).", "r²SCAN relaxation of a slab, from a shake, in VASP (9 atoms): 330 s on 16 vCPUs (AMD EPYC).", "a search of faces in a wider cell on the learned potential PET-MAD (36 atoms): 459 s on 16 vCPUs (AMD EPYC).", "r²SCAN relaxation of a slab, in VASP, 2 runs (36 atoms): 299 to 406 s each on 32 vCPUs (AMD EPYC).", "r²SCAN trial of moments, in VASP (36 atoms): 1,728 s on 32 vCPUs (AMD EPYC).", "r²SCAN relaxation of a slab, from a shake, in VASP (36 atoms): 1,895 s on 32 vCPUs (AMD EPYC).", "a search of a guest's sites on the learned potential PET-MAD (36 atoms): 58 s on 16 vCPUs (Intel Xeon).", "r²SCAN single point of the closed cell, in VASP, 3 runs (36 atoms): 225 to 600 s each on 32 vCPUs (AMD EPYC, Intel Xeon).", "r²SCAN single point of a slab, in VASP, 4 runs (36 atoms): 482 to 3,011 s each on 32 vCPUs (AMD EPYC, Intel Xeon).", "r²SCAN single point of a partly opened cut, in VASP, 14 runs (36 atoms): 621 to 3,084 s each on 32 vCPUs (AMD EPYC, Intel Xeon).", "PBEsol relaxation of the crystal, in VASP (3 atoms): 74 s on 16 vCPUs (AMD EPYC).", "PBEsol single point of the closed cell, in VASP, 2 runs (36 atoms): 340 to 348 s each on 32 vCPUs (AMD EPYC).", "PBEsol single point of a slab, in VASP, 5 runs (36 atoms): 273 to 999 s each on 32 vCPUs (AMD EPYC).", "PBEsol single point of a partly opened cut, in VASP, 2 runs (36 atoms): 374 to 604 s each on 32 vCPUs (AMD EPYC).", "RPBE relaxation of the crystal, in VASP (3 atoms): 117 s on 16 vCPUs (AMD EPYC).", "RPBE single point of the closed cell, in VASP, 2 runs (36 atoms): 337 to 470 s each on 32 vCPUs (AMD EPYC).", "RPBE single point of a slab, in VASP, 5 runs (36 atoms): 288 to 1,390 s each on 32 vCPUs (AMD EPYC).", "RPBE single point of a partly opened cut, in VASP, 2 runs (36 atoms): 376 to 379 s each on 32 vCPUs (Intel Xeon).", "r²SCAN+rVV10 single point of the closed cell, in VASP, 2 runs (36 atoms): 371 to 458 s each on 32 vCPUs (AMD EPYC).", "r²SCAN+rVV10 single point of a slab, in VASP, 4 runs (36 atoms): 496 to 2,349 s each on 32 vCPUs (AMD EPYC).", "r²SCAN+rVV10 single point of a partly opened cut, in VASP, 2 runs (36 atoms): 558 to 942 s each on 32 vCPUs (AMD EPYC).", "r²SCAN relaxation of the crystal with its guest, in VASP (36 atoms): 1,645 s on 32 vCPUs (Intel Xeon)."]}